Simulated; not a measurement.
{"reaction": "MoCl5 + SiCl3 → MoCl4 + SiCl4", "what": "Abstraction in the gas: SiCl3 takes Cl from Mo.", "about": "One reaction of two uncharged molecules in the gas. The first is a precursor for atomic layer or chemical vapour deposition, a fragment of one or the product of its earlier exchanges, and the other a co-reactant, etchant, by-product or radical that it may meet. Such reactions run where doses overlap, and are only analogues of those on a surface. The reaction was listed by rule, so the same pair may react faster in another way, and its molecules may never have been made. Each is taken as a monomer, though some, such as BH3 and many of Al's, dimerise. Formulas show which atoms are joined, and no multiple bonds.", "method": {"program": "PySCF 2.15.1, in Gaussian basis sets with density fitting. Elements beyond Kr have scalar-relativistic core potentials, and lighter ones no relativity.", "search": "The learned potential OrbMol-v2 searched each molecule's shapes, conformers and spins. It sought the path from random guesses with the bonds half made, and by drawing the free molecules together, and followed each saddle down on both sides. Isomers of one complex are taken to interconvert freely.", "structures": "The lowest few forms of each molecule and the lowest path's saddles were relaxed in ωB97X-D3(BJ), in def2-TZVP with def2-SVP on C and H. So were that path's intermediates, and the reactants' complex and the deepest one where the potential binds them by over 34 kJ/mol, in one whole spin. That functional also gave the harmonic vibrations (by finite differences), the dipoles, the Mayer bond orders and the Hirshfeld charges, whose free atoms are spherical, spin-restricted Hartree–Fock ones.", "energies": "Single points on those structures in def2-TZVPD, with no counterpoise correction. ωB97M-V is the main method, and each molecule has the spin that is lowest in it. Open shells are unrestricted, and so is a singlet saddle, pair's complex or molecule with a partly filled d shell, where ωB97X-D3(BJ) finds that lower. Those states were tested for stability only in that functional, from which the others start. The d⁰ molecules of Cr, Ru and Os were tested too, unless a doubt says otherwise, but are taken as open shells only where all four functionals prefer that by 8 kJ/mol or more, since exact exchange favours it. Other singlet molecules are restricted and untested. r²SCAN has no exact exchange, and usually puts barriers too low. Spin–orbit coupling is left out, but for the levels of free O, OH and halogen atoms, which are from separate first-order PBE0 runs in our DFT code.", "CCSD(T)": "On restricted Hartree–Fock orbitals with a frozen core, in def2-TZVPP, plus MP2's change on going to def2-QZVPP. It isn't extrapolated to a complete basis. Transition metals' outer s and p shells, and the d shells of Ga to Br and In to I, are correlated in these valence bases with no counterpoise correction, which overbinds their saddles and complexes (by up to 26 kJ/mol, or 39%, in a few tests in MP2).", "thermal_terms": "Ideal gases at 1 bar, of rigid rotors with unscaled harmonic vibrations, each in one conformer. The entropy of modes under about 100 cm⁻¹ is damped by Grimme's formula. All the methods share these terms.", "rates": "Transition-state theory from the free reactants over each saddle, with Eckart's tunnelling. That is in series with their meeting, as hard spheres 5 Å across, and with the products' parting, by detailed balance with such a meeting (or for a single product, with its falling apart at kT/h). They're forward rates, in the limit of high pressure, with any complex in a steady state. An error of 10 kJ/mol changes one eightfold at 300 °C. The shared entropies' error can be tenfold too, and isn't in the spread."}, "known_errors": ["Against measurements on small molecules, ωB97M-V missed three of our five marks. Its reaction enthalpies are off by 7 kJ/mol on average (8%) in 27 cases with no transition metal, which passed, and by 20 (24%) in 14 with one, which missed. Its 16 rates of abstraction are off threefold on average, which passed. Its 12 other rates are off twentyfold, and their changes between like cases by 106%, which missed. The worst are its only two of transition metals: Ti(NMe2)4 with NH3 is ten million times too slow, for no known reason, and Fe(CO)4 with H2, which changes spin, 20,000 times too fast. Its 20 activation energies are off by 7 kJ/mol (42%), which missed. In that order CCSD(T), which lacks that Ti case, is off by 6%, 16%, elevenfold, eightfold and 21%. Four more cases have no calculated rate. Nearly all the rates are of silanes and germanes, and none is of Mo, W, Ru, Rh or Ir, nor of an exchange between centres, a silylation, an addition to an oxo or a transfer of O.", "In 47 random cases with a rate, most of them small, a separate search from other random starts gave one over ten times higher in 1 (2%), by 300,000 times, and over ten times lower in 2.", "DFT refines only the potential's lowest saddle for a stage, unless that fails. "], "molecules": {"MoCl5": {"spin": "doublet", "reacting_bonds": ["Mo–Cl 2.28 Å, order 1.13"], "charges_e": ["Mo +0.65"], "dipole_D": 1.23, "symmetry_number": 2}, "SiCl3": {"spin": "doublet", "dipole_D": 0.59, "symmetry_number": 3}, "MoCl4": {"spin": "triplet", "other_spins_over_it_kJ_mol": {"singlet, as one determinant that mixes spins (⟨S²⟩ is 1.00 in ωB97M-V), so the pure spin's gap can be twice this": {"ωB97M-V": 33.9, "PW6B95-D3(BJ)": 32.3, "PBE0-D3(BJ)": 35.2, "r²SCAN-D4": 42.2}}, "charges_e": ["Mo +0.61"], "dipole_D": 0.01, "symmetry_number": 12}, "SiCl4": {"spin": "singlet", "reacting_bonds": ["Si–Cl 2.02 Å, order 1.25"], "charges_e": ["Si +0.34"], "dipole_D": 0.01, "symmetry_number": 12}}, "reaction_enthalpy_at_298_K_kJ_mol": {"ωB97M-V": -305.4, "PW6B95-D3(BJ)": -270.0, "PBE0-D3(BJ)": -267.4, "r²SCAN-D4": -241.2, "CCSD(T)": -280.3, "range": "64.2 kJ/mol, 24% of their mean size", "signs": "agree"}, "of_which_zero_point_kJ_mol": 1.2, "reaction_entropy_at_298_K_J_mol_K": -24.5, "ωB97M-V_reaction_free_energy_at_1_bar_kJ_mol": {"100 °C": -296.0, "200 °C": -293.2, "300 °C": -290.2, "400 °C": -287.2}, "paths": [{"whole_spin": "triplet", "tries": 80, "path": "The lowest found. A lower one may exist.", "stages": [{"no_barrier": "On the potential the free reactants can fall together into the products' complex with no barrier. ωB97X-D3(BJ) single points at 20 places on that approach, from +7 to -314 kJ/mol over those molecules in their lowest spins, show none over 4 kJ/mol, though one between two of them wouldn't show, and that functional and basis tend to bind more than ωB97M-V does."}], "lowest_complexes_found": [{"what": "the products' complex", "enthalpy_over_the_free_reactants_at_298_K_kJ_mol": {"ωB97M-V": -314.1, "PW6B95-D3(BJ)": -280.3, "PBE0-D3(BJ)": -275.3, "r²SCAN-D4": -244.3, "range": "69.8 kJ/mol, 25% of their mean size", "signs": "agree"}, "entropy_at_298_K_J_mol_K": -166.4, "parting": ["Mo–Cl 2.82 Å, order 0.27"], "forming": ["Si–Cl 2.06 Å, order 1.07"], "charge_on_the_first_reactants_atoms_e": -0.16, "spin_on_them": 2.0}, {"what": "the reactants' complex", "enthalpy_over_the_free_reactants_at_298_K_kJ_mol": {"ωB97M-V": -13.3, "PW6B95-D3(BJ)": -18.8, "PBE0-D3(BJ)": -15.3, "r²SCAN-D4": -10.4, "range": "8.4 kJ/mol, 58% of their mean size", "signs": "agree"}, "entropy_at_298_K_J_mol_K": -161.4, "parting": ["Mo–Cl 2.22 Å, order 1.14"], "forming": ["Si–Cl 3.86 Å, order 0.00"], "charge_on_the_first_reactants_atoms_e": -0.01, "spin_on_them": 1.0}]}], "rates": {"no_saddle": "The methods enter only by the reaction's free energy, so their agreement says nothing of the rate's error.", "°C": [100, 200, 300, 400], "log10_rate_constant_cm3_per_molecule_and_s": {"hard spheres": [-9.6, -9.6, -9.5, -9.5]}, "ωB97M-V_log10_chance_per_collision": [0.0, 0.0, 0.0, 0.0], "ωB97M-V_limited_at_300_°C_by": "the reactants' meeting, so this is only a ceiling, and the need to line up can make the real rate far lower"}, "run_times": ["search over shapes, conformers and spins, with the learned potential OrbMol-v2, 4 runs (4 to 6 atoms): 10 to 19 s each on 4 vCPUs (AMD EPYC, Intel Xeon).", "ωB97X-D3(BJ) relaxations and vibrations, and single points in four functionals, in PySCF, 2 runs (5 to 6 atoms): 1,090 to 1,621 s each on 16 vCPUs (AMD EPYC).", "ωB97X-D3(BJ) relaxations and vibrations, and single points in four functionals, in PySCF (4 atoms): 217 s on 4 vCPUs (AMD EPYC).", "ωB97X-D3(BJ) relaxations and vibrations, and single points in four functionals, in PySCF (5 atoms): 105 s on 8 vCPUs (AMD EPYC).", "search for a reaction's path, with the learned potential OrbMol-v2 (10 atoms): 156 s on 16 vCPUs (AMD EPYC).", "ωB97X-D3(BJ) single points along a path, in PySCF (10 atoms): 4,058 s on 16 vCPUs (Intel Xeon).", "ωB97X-D3(BJ) relaxation of a complex, its vibrations, and single points in four functionals, in PySCF, 2 runs (10 atoms): 2,897 to 5,300 s each on 16 vCPUs (AMD EPYC, Intel Xeon).", "CCSD(T) in a triple-zeta basis, and MP2 in that and a quadruple-zeta one, in PySCF, 2 runs (5 to 6 atoms): 1,144 to 2,445 s each on 16 vCPUs (AMD EPYC, Intel Xeon).", "CCSD(T) in a triple-zeta basis, and MP2 in that and a quadruple-zeta one, in PySCF, 2 runs (4 to 5 atoms): 164 to 302 s each on 8 vCPUs (AMD EPYC)."]}